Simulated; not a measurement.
{"series": "Adsorption of oxidants on amorphous Si₃N₄ with 4.3 NH₂ and 4.3 NH per nm²", "what_changes": "the oxidant", "about": "These values are gathered from the members' own records, and the series may have further members that aren't given here. A pair of members is compared in the methods that have both. The methods disagree on it if two put it in opposite orders, each by more than any stated margin, and it's otherwise too close to tell if one is within that margin. Signs are counted likewise. A percentage is null where the mean size is within the margin. Agreement between methods doesn't show that they're right.", "quantities": [{"quantity": "adsorption energy, in eV", "methods_and_checks": ["Plane-wave PAW DFT, with one adsorbate in a periodic slab's cell. A learned potential proposed the poses, r²SCAN+rVV10 relaxed the best, and the other functionals took its lowest structure, which they relaxed again on metals and left as it was elsewhere, so another form may be lower in them. Each value is for the lowest structure found in which the adsorbate stays whole, counted from the clean slab and the free adsorbate, and is negative for binding. A member that reacted in every start, or in effect in its lowest structure, is missing. Reactions weren't searched for and no barrier was calculated, so a member with no remark on a lower product may be only metastable too. Members can also differ in their cell, as each one's coverage shows, and unlike surfaces in their slab's thickness and in how fully they're ended."], "members": [{"member": "H2O", "note": "0.9 per nm²; hydrogen-bonded; counted from a metastable form of the clean slab; its class is unchecked against measurements", "r²SCAN+rVV10": -0.75, "rev-vdW-DF2": -0.71, "RPBE-D3": -0.7, "HSE06-D3": -0.76, "ωB97M-V": -0.7}, {"member": "H2O2", "note": "0.9 per nm²; hydrogen-bonded, reaching below the outermost atoms; counted from a metastable form of the clean slab; its class is unchecked against measurements", "r²SCAN+rVV10": -1.04, "rev-vdW-DF2": -0.96, "RPBE-D3": -0.93, "HSE06-D3": -0.98, "ωB97M-V": -0.94}, {"member": "O2", "note": "0.9 per nm²; no bond to the surface; counted from a metastable form of the clean slab; the search also met a lower product of a reaction, at -0.33 eV in r²SCAN+rVV10; its class is unchecked against measurements", "r²SCAN+rVV10": -0.18, "rev-vdW-DF2": -0.16, "RPBE-D3": -0.15, "HSE06-D3": -0.15, "ωB97M-V": -0.17}, {"member": "O3", "note": "0.9 per nm²; O bonded to the surface's Si at 1.79 Å; counted from a metastable form of the clean slab; the search also met a lower product of a reaction, at -2.12 eV in r²SCAN+rVV10; its class is unchecked against measurements", "r²SCAN+rVV10": -1.44, "rev-vdW-DF2": -1.25, "RPBE-D3": -0.85, "HSE06-D3": -1.35, "ωB97M-V": -1.58}, {"member": "N2O", "note": "0.9 per nm²; hydrogen-bonded; counted from a metastable form of the clean slab; its class is unchecked against measurements", "r²SCAN+rVV10": -0.39, "rev-vdW-DF2": -0.32, "RPBE-D3": -0.34, "HSE06-D3": -0.38, "ωB97M-V": -0.42}, {"member": "CO2", "note": "0.9 per nm²; hydrogen-bonded; counted from a metastable form of the clean slab; the search also met a lower product of a reaction, at -0.78 eV in r²SCAN+rVV10; its class is unchecked against measurements", "r²SCAN+rVV10": -0.46, "rev-vdW-DF2": -0.38, "RPBE-D3": -0.42, "HSE06-D3": -0.45, "ωB97M-V": -0.48}], "agreement": {"margin": 0.05, "all methods": {"on_each_member's_sign": {"agree": 6, "disagree": 0}, "on_each_pair's_order": {"agree": 14, "disagree": 1}}, "rev-vdW-DF2 against r²SCAN+rVV10": {"on_each_member's_sign": {"agree": 6, "disagree": 0}, "on_each_pair's_order": {"agree": 15, "disagree": 0}, "mean_difference": 0.08, "mean_absolute_difference_as_percent_of_the_mean_size": 11.3, "mean_absolute_difference_in_changes_between_members_as_percent_of_their_mean_size": 11.5}, "RPBE-D3 against r²SCAN+rVV10": {"on_each_member's_sign": {"agree": 6, "disagree": 0}, "on_each_pair's_order": {"agree": 14, "disagree": 1}, "mean_difference": 0.145, "mean_absolute_difference_as_percent_of_the_mean_size": 20.4, "mean_absolute_difference_in_changes_between_members_as_percent_of_their_mean_size": 35.2}, "HSE06-D3 against r²SCAN+rVV10": {"on_each_member's_sign": {"agree": 6, "disagree": 0}, "on_each_pair's_order": {"agree": 15, "disagree": 0}, "mean_difference": 0.0317, "mean_absolute_difference_as_percent_of_the_mean_size": 4.9, "mean_absolute_difference_in_changes_between_members_as_percent_of_their_mean_size": 7.8}, "ωB97M-V against r²SCAN+rVV10": {"on_each_member's_sign": {"agree": 6, "disagree": 0}, "on_each_pair's_order": {"agree": 15, "disagree": 0}, "mean_difference": -0.005, "mean_absolute_difference_as_percent_of_the_mean_size": 8.2, "mean_absolute_difference_in_changes_between_members_as_percent_of_their_mean_size": 17.2}}}]}